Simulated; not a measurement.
{"property": "nucleation of a metal on a surface: a small cluster, flat against heaped", "metal": "Cu", "atoms": 2, "substrate": "bare TiN(100)", "series": ["Cu clusters on bare TiN(100), by the number of atoms", "Clusters of 2 atoms on bare TiN(100), by the metal", "Clusters of 2 Cu atoms, by the substrate"], "slab": "The slab was cut from the bulk crystal, with 4 atomic layers. The lowest 2 are held at the bulk's places. Its cell has 104 atoms. ", "method": "Plane-wave PAW DFT, with a dipole correction, a 3×3 k-mesh and 0.15 eV of Gaussian smearing, from which the energies are extrapolated to none. r²SCAN+rVV10 (cutoff 510 eV) chose the structures. RPBE (510 eV) and PBEsol (510 eV) relaxed those again wherever they give a value, with no wider search. All are on r²SCAN+rVV10's lattice. In the DFT code each final energy had a search for lower electronic states with collinear spins, which doesn't try every magnetic order. There is no spin–orbit, zero-point or thermal term, and no vibrations were calculated. The free atom is in each method's lowest state, which needn't be the real atom's.", "search": "The learned potentials PET-MAD-S v1.6.0 and PET-OMat-S v1.0.0 (with D3) and a third one relaxed 350 random, grown and altered starts, and any that split or came within 4.3 Å of its periodic image was dropped. r²SCAN+rVV10 at 450 eV on a 2×2 k-mesh shifted off Γ began to relax 10 of their low structures, and went on with 4, of which 3 had the full settings. A potential also chose some of the relaxations' steps, but every structure here ends on DFT's own forces (at most 0.06 eV/Å, or 0.08 in the other relaxed methods).", "definitions": "A cluster is heaped if an atom sits on top of others, or stands over 1.2 Å above one and clearly further from the slab, so an upright one counts. Any other is called flat, and can be tilted, puckered or even three-dimensional. Either may be a saddle. One under which a bond of the slab has parted counts apart, as reacted. Reactions, alloying and defects weren't searched for. But for their difference, the energies are of the lower of flat and heaped, and a positive binding is a gain.", "known_errors": "This method missed our own marks against measurements. In r²SCAN+rVV10, dimers' binding on metals had a median error of 47% (0.09 eV; always guessing the measured median gives 34%), too strong in 6 of 14, with the right sign in 10 of 11 changes over 0.1 eV. Lone atoms' binding, nearly all on metals, had a median error of 26% (0.53 eV; always guessing the measured median gives 15%), too strong in 21 of 26, with the right sign in 48 of 62 changes over 0.1 eV. Whether the flat cluster of six is the lower gave the observed wetting in 50 of 59 pairs, and wrongly said 'wets' in 9 and 'does not wet' in 0, while guessing that metals alone are wetted gets 50. No nitride, silica or passivated face was among these. A search of twice the effort from another seed, on 25 random pairs of this sort, ended over 0.1 eV lower for 8 of 129 structures and as much higher for 1 (by at most 1.2 eV, or 11% of that one's binding against free atoms). It found 6 forms that the first hadn't, and missed 3. With a denser mesh (and a metal one layer thicker) or a wider sheet, the binding per atom of 12 clusters of four against free atoms moved by at most 0.09 eV (2%). Heaped less flat moved by at most 0.11 eV (10% of its mean size), but for one case whose new search missed the lowest heap, by 2.0 eV.", "energies_eV": {"heaped less flat, for the whole cluster (positive if flat is lower)": {"r²SCAN+rVV10": 0.48, "RPBE": -0.09, "PBEsol": 0.47}, "binding per atom, against lone adatoms": {"r²SCAN+rVV10": 0.57, "RPBE": 0.37, "PBEsol": 0.59}, "binding of the last atom, against a lone adatom": {"r²SCAN+rVV10": 1.13, "RPBE": 0.74, "PBEsol": 1.17}, "energy per atom over the bulk metal": {"r²SCAN+rVV10": 1.62, "RPBE": 1.37, "PBEsol": 1.57}, "binding per atom, against free atoms": {"r²SCAN+rVV10": 2.52, "RPBE": 1.67, "PBEsol": 2.51}}, "agreement_on_the_sign": {"heaped less flat, for the whole cluster (positive if flat is lower)": "the methods disagree", "binding per atom, against lone adatoms": "all 3 methods agree"}, "structures_in_r²SCAN+rVV10": {"surface_cell_ang": [[10.77, 0.0], [0.0, 10.77]], "flat": {"shape": "a line", "raised_atoms": 0, "distances_between_neighbours_ang": [2.27], "each_atom's_nearest_in_the_slab_ang": ["N 1.92", "N 1.92"], "heights_over_the_clean_slab's_highest_atom_but_H_ang": [1.84, 1.84], "largest_move_of_a_slab_atom_but_H_ang": 0.1, "bader_charge_e": -0.12, "atoms'_Hirshfeld_moments_muB": [0.0, 0.0], "moment_of_the_cell_muB": 0.0, "work_function_eV": 3.53, "binding_within_the_cluster_lifted_off_and_frozen_eV": 2.22, "binding_of_that_frozen_cluster_to_the_slab_eV": 2.81, "distance_to_its_periodic_image_ang": 9.0, "atoms_from_its_middle_ang": ["Cu -0.63 -0.94 0.00", "Cu 0.63 0.94 0.00"], "nearest_slab_atoms_ang": ["N 0.86 1.29 -1.87", "N -0.86 -1.30 -1.87", "Ti -1.31 0.88 -1.93", "Ti 1.31 -0.88 -1.94", "Ti 2.94 1.67 -1.98", "Ti -2.94 -1.67 -1.98", "Ti 0.42 3.35 -1.98", "Ti -0.42 -3.36 -1.98"]}, "heaped": {"shape": "a line", "raised_atoms": 1, "distances_between_neighbours_ang": [2.2], "each_atom's_nearest_in_the_slab_ang": ["N 4.05", "N 1.86"], "heights_over_the_clean_slab's_highest_atom_but_H_ang": [3.97, 1.81], "largest_move_of_a_slab_atom_but_H_ang": 0.06, "bader_charge_e": -0.17, "atoms'_Hirshfeld_moments_muB": [0.0, 0.0], "moment_of_the_cell_muB": 0.0, "work_function_eV": 3.32, "binding_within_the_cluster_lifted_off_and_frozen_eV": 2.26, "binding_of_that_frozen_cluster_to_the_slab_eV": 2.3, "distance_to_its_periodic_image_ang": 10.7, "atoms_from_its_middle_ang": ["Cu 0.16 0.11 1.08", "Cu -0.16 -0.11 -1.08"], "nearest_slab_atoms_ang": ["N -0.26 -0.18 -2.93", "Ti 1.87 0.25 -3.02", "Ti -0.67 1.94 -3.03", "Ti 0.17 -2.29 -3.03", "Ti -2.37 -0.60 -3.03"]}}, "lone_adatom": {"binding_against_the_free_atom_eV": {"r²SCAN+rVV10": 1.95, "RPBE": 1.3, "PBEsol": 1.92}, "in_r²SCAN+rVV10": {"each_atom's_nearest_in_the_slab_ang": ["N 1.99"], "heights_over_the_clean_slab's_highest_atom_but_H_ang": [1.87], "largest_move_of_a_slab_atom_but_H_ang": 0.08, "bader_charge_e": -0.27, "atoms'_Hirshfeld_moments_muB": [0.0], "moment_of_the_cell_muB": 0.0, "work_function_eV": 3.49}}, "free_atom's_unpaired_electrons": {"r²SCAN+rVV10": 1.0, "RPBE": 1.0, "PBEsol": 1.0}, "bulk_metal_cohesive_energy_eV": {"r²SCAN+rVV10": 4.14, "RPBE": 3.04, "PBEsol": 4.08}, "clean_slab_in_r²SCAN+rVV10": {"work_function_eV": 2.77}, "run_times": ["relaxations with a learned potential, and not DFT, 6 runs (105 to 106 atoms): 1 to 8 s each on one shared H100.", "search for a cluster's structures on the learned potential PET-MAD-S v1.6.0, 2 runs (105 to 106 atoms): 115 to 364 s each on 8 vCPUs (AMD EPYC, Intel Xeon).", "search for a cluster's structures on the learned potential PET-OMat-S v1.0.0, 2 runs (105 to 106 atoms): 120 to 252 s each on 8 vCPUs (AMD EPYC).", "r²SCAN+rVV10 points of a first look at a cluster, in the DFT code, 8 runs (105 to 106 atoms): 73 to 81 s each on 8 vCPUs (AMD EPYC).", "r²SCAN+rVV10 points of a first look at a cluster (first steps chosen on PET-MAD-S v1.6.0, corrected to them), in the DFT code, 3 runs (105 to 106 atoms): 86 to 90 s each on 8 vCPUs (AMD EPYC).", "r²SCAN+rVV10 points of a first look at a cluster (first steps chosen on PET-OMat-S v1.0.0, corrected to them), in the DFT code, 7 runs (105 to 106 atoms): 78 to 89 s each on 8 vCPUs (AMD EPYC).", "r²SCAN+rVV10 points that relax a cluster (first steps chosen on PET-OMat-S v1.0.0, corrected to them), in the DFT code (106 atoms): 89 s on 8 vCPUs (AMD EPYC).", "r²SCAN+rVV10 points that relax a cluster, with the search for lower states (first steps chosen on PET-MAD-S v1.6.0, corrected to them), in the DFT code (106 atoms): 345 s on 32 vCPUs (AMD EPYC).", "r²SCAN+rVV10 points that relax a cluster, with the search for lower states, in the DFT code (106 atoms): 392 s on 32 vCPUs (AMD EPYC).", "r²SCAN+rVV10 points that relax a cluster, with the search for lower states (first steps chosen on PET-OMat-S v1.0.0, corrected to them), in the DFT code, 3 runs (105 to 106 atoms): 343 to 598 s each on 32 vCPUs (AMD EPYC).", "RPBE points that relax a cluster, with the search for lower states (first steps chosen on PET-MAD-S v1.6.0, corrected to them), in the DFT code (106 atoms): 241 s on 32 vCPUs (AMD EPYC).", "PBEsol points that relax a cluster, with the search for lower states (first steps chosen on PET-MAD-S v1.6.0, corrected to them), in the DFT code (106 atoms): 250 s on 32 vCPUs (AMD EPYC).", "r²SCAN+rVV10 single points of a cluster lifted off its slab, with the search for lower states, in the DFT code, 2 runs (2 atoms): 25 to 29 s each on 8 vCPUs (AMD EPYC).", "RPBE points that relax a cluster, with the search for lower states, in the DFT code (106 atoms): 209 s on 32 vCPUs (AMD EPYC).", "PBEsol points that relax a cluster, with the search for lower states, in the DFT code (106 atoms): 176 s on 32 vCPUs (AMD EPYC).", "r²SCAN+rVV10 relaxation of a clean slab (104 atoms): 848 s on 16 vCPUs (AMD EPYC).", "test of whether clusters break a slab's bonds, on the learned potential PET-MAD-S v1.6.0 (108 atoms): 79 s on 4 vCPUs (Intel Xeon).", "test of whether clusters break a slab's bonds, on the learned potential PET-OMat-S v1.0.0 (108 atoms): 60 s on 4 vCPUs (Intel Xeon).", "drawing of a cluster's random starts, 14 runs (105 to 110 atoms): 1 to 3 s each on 4 vCPUs (AMD EPYC).", "RPBE relaxation of a clean slab, 2 runs (104 atoms): 47 to 375 s each on 16 vCPUs (AMD EPYC).", "RPBE points that relax a cluster, with the search for lower states (first steps chosen on PET-OMat-S v1.0.0, corrected to them), in the DFT code (105 atoms): 250 s on 32 vCPUs (AMD EPYC).", "PBEsol relaxation of a clean slab, 2 runs (104 atoms): 39 to 333 s each on 16 vCPUs (AMD EPYC).", "PBEsol points that relax a cluster, with the search for lower states (first steps chosen on PET-OMat-S v1.0.0, corrected to them), in the DFT code (105 atoms): 206 s on 32 vCPUs (AMD EPYC).", "r²SCAN+rVV10 single point of a clean slab, with the search for lower states, in the DFT code (104 atoms): 805 s on 16 vCPUs (AMD EPYC).", "r²SCAN+rVV10 states of a free atom in the DFT code (1 atoms): 30 s on 8 vCPUs (AMD EPYC).", "r²SCAN+rVV10 relaxation of a bulk metal in the DFT code (1 atoms): 10 s on 8 vCPUs (AMD EPYC).", "RPBE single point of a clean slab, with the search for lower states, in the DFT code (104 atoms): 346 s on 16 vCPUs (AMD EPYC).", "RPBE states of a free atom in the DFT code (1 atoms): 12 s on 8 vCPUs (AMD EPYC).", "RPBE relaxation of a bulk metal in the DFT code (1 atoms): 8 s on 8 vCPUs (AMD EPYC).", "PBEsol single point of a clean slab, with the search for lower states, in the DFT code (104 atoms): 349 s on 16 vCPUs (AMD EPYC).", "PBEsol states of a free atom in the DFT code (1 atoms): 11 s on 8 vCPUs (AMD EPYC).", "PBEsol relaxation of a bulk metal in the DFT code (1 atoms): 8 s on 8 vCPUs (AMD EPYC)."]}